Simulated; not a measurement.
{"series": "Adsorption of the hydrogen halides on β-Si₃N₄(0001) with 6.0 NH₂ and 6.0 NH per nm², beyond DFT", "what_changes": "the halogen", "about": "These values are gathered from the members' own records, and the series may have further members that aren't given here. A pair of members is compared in the methods that have both. The methods disagree on it if two put it in opposite orders, each by more than any stated margin, and it's otherwise too close to tell if one is within that margin. Signs are counted likewise. A percentage is null where the mean size is within the margin. Agreement between methods doesn't show that they're right.", "quantities": [{"quantity": "adsorption energy, in eV", "methods_and_checks": ["Plane-wave PAW DFT, with one adsorbate in a periodic slab's cell. A learned potential proposed the poses, r²SCAN+rVV10 relaxed the best, and the other functionals took its lowest structure, which they relaxed again on metals and left as it was elsewhere, so another form may be lower in them. Each value is for the lowest structure found in which the adsorbate stays whole, counted from the clean slab and the free adsorbate, and is negative for binding. A member that reacted in every start, or in effect in its lowest structure, is missing. Reactions weren't searched for and no barrier was calculated, so a member with no remark on a lower product may be only metastable too. Members can also differ in their cell, as each one's coverage shows, and unlike surfaces in their slab's thickness and in how fully they're ended. The methods beyond DFT are single points on r²SCAN+rVV10's structures. The RPA takes the whole slab and PBEsol's orbitals, and rSE adds renormalised single excitations. A CCSD(T)-corrected value is RPA+rSE's on the slab, or failing that r²SCAN+rVV10's, plus CCSD(T)'s difference from it on a capped cluster."], "members": [{"member": "HF", "note": "0.7 per nm²; hydrogen-bonded; in r²SCAN+rVV10 its class is unchecked against measurements; in CCSD(T) its class is unchecked against measurements", "CCSD(T)-corrected": -0.63, "RPA+rSE": -0.7, "RPA": -0.56, "r²SCAN+rVV10": -0.8, "rev-vdW-DF2": -0.73, "RPBE-D3": -0.76, "HSE06-D3": -0.72, "ωB97M-V": -0.67}, {"member": "HCl", "note": "0.7 per nm²; no bond to the surface; the search also met a lower product of a reaction, at -1.07 eV in r²SCAN+rVV10; in r²SCAN+rVV10 its class is unchecked against measurements; in CCSD(T) its class is unchecked against measurements", "CCSD(T)-corrected": -0.13, "RPA+rSE": -0.13, "RPA": -0.09, "r²SCAN+rVV10": -0.14, "rev-vdW-DF2": -0.13, "RPBE-D3": -0.15, "HSE06-D3": -0.16, "ωB97M-V": -0.14}, {"member": "HBr", "note": "0.7 per nm²; no bond to the surface; the search also met a lower product of a reaction, at -1.22 eV in r²SCAN+rVV10; in r²SCAN+rVV10 its class is unchecked against measurements; in CCSD(T) its class is unchecked against measurements", "CCSD(T)-corrected": -0.17, "RPA+rSE": -0.18, "RPA": -0.12, "r²SCAN+rVV10": -0.19, "rev-vdW-DF2": -0.17, "RPBE-D3": -0.2, "HSE06-D3": -0.23, "ωB97M-V": -0.2}], "agreement": {"margin": 0.05, "all methods": {"on_each_member's_sign": {"agree": 3, "disagree": 0}, "on_each_pair's_order": {"agree": 2, "disagree": 0, "too_close_to_tell": 1}}, "RPA+rSE against CCSD(T)-corrected": {"on_each_member's_sign": {"agree": 3, "disagree": 0}, "on_each_pair's_order": {"agree": 2, "disagree": 0, "too_close_to_tell": 1}, "mean_difference": -0.0267, "mean_absolute_difference_as_percent_of_the_mean_size": 8.6, "mean_absolute_difference_in_changes_between_members_as_percent_of_their_mean_size": 14.0}, "RPA against CCSD(T)-corrected": {"on_each_member's_sign": {"agree": 3, "disagree": 0}, "on_each_pair's_order": {"agree": 2, "disagree": 0, "too_close_to_tell": 1}, "mean_difference": 0.0533, "mean_absolute_difference_as_percent_of_the_mean_size": 17.2, "mean_absolute_difference_in_changes_between_members_as_percent_of_their_mean_size": 6.0}, "r²SCAN+rVV10 against CCSD(T)-corrected": {"on_each_member's_sign": {"agree": 3, "disagree": 0}, "on_each_pair's_order": {"agree": 2, "disagree": 0, "too_close_to_tell": 1}, "mean_difference": -0.0667, "mean_absolute_difference_as_percent_of_the_mean_size": 21.5, "mean_absolute_difference_in_changes_between_members_as_percent_of_their_mean_size": 32.0}, "rev-vdW-DF2 against CCSD(T)-corrected": {"on_each_member's_sign": {"agree": 3, "disagree": 0}, "on_each_pair's_order": {"agree": 2, "disagree": 0, "too_close_to_tell": 1}, "mean_difference": -0.0333, "mean_absolute_difference_as_percent_of_the_mean_size": 10.8, "mean_absolute_difference_in_changes_between_members_as_percent_of_their_mean_size": 20.0}, "RPBE-D3 against CCSD(T)-corrected": {"on_each_member's_sign": {"agree": 3, "disagree": 0}, "on_each_pair's_order": {"agree": 2, "disagree": 0, "too_close_to_tell": 1}, "mean_difference": -0.06, "mean_absolute_difference_as_percent_of_the_mean_size": 19.4, "mean_absolute_difference_in_changes_between_members_as_percent_of_their_mean_size": 22.0}, "HSE06-D3 against CCSD(T)-corrected": {"on_each_member's_sign": {"agree": 3, "disagree": 0}, "on_each_pair's_order": {"agree": 2, "disagree": 0, "too_close_to_tell": 1}, "mean_difference": -0.06, "mean_absolute_difference_as_percent_of_the_mean_size": 19.4, "mean_absolute_difference_in_changes_between_members_as_percent_of_their_mean_size": 12.0}, "ωB97M-V against CCSD(T)-corrected": {"on_each_member's_sign": {"agree": 3, "disagree": 0}, "on_each_pair's_order": {"agree": 2, "disagree": 0, "too_close_to_tell": 1}, "mean_difference": -0.0267, "mean_absolute_difference_as_percent_of_the_mean_size": 8.6, "mean_absolute_difference_in_changes_between_members_as_percent_of_their_mean_size": 6.0}}}]}